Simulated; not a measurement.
{"material": "P6₃/mmc TaS₂(0001) on F-43m BN(110)", "family": "metals on semiconductors and insulators", "design": {"substrate": "BN F-43m", "film": "TaS2", "fit": 1}, "method": "One abrupt interface between two stoichiometric slabs in vacuum, at 0 K, with the film strained to the substrate. Indices are on the axes of each space group's standard setting. Each crystal was relaxed beforehand in r²SCAN+rVV10 in VASP. The learned potential PET-MAD ranked its faces and endings, and with D3 chose the arrangement, and but for magnetic metals and some other magnets set the film's thinning and inner displacements and each slab's far face, which DFT holds as they are. r²SCAN+rVV10 in our DFT code (PAW, 480 eV, dipole correction) relaxed up to 6 Å on each side of the interface, and the same atoms of each slab alone, for up to three pairs of endings. The values are those of the pair with the highest work of separation less the cost of its two cuts, which is the potential's less what the bare slabs gain in DFT. Band edges are those of the unstrained bulk crystals in HSE06, plus any spin–orbit shift from r²SCAN in VASP, lined up by the atoms' potentials in each slab's middle, and followed to the interface along any field there.", "check_against_measurements": {"summary": "The barriers were compared with published measurements on 249 pairs, whatever face was measured and with a pair's two barriers related by its measured gap, and were 0.45 eV off for electrons and 0.53 for holes (root mean square), with the largest misses on wide gaps. Their differences between two substrates under one metal beat predicting none, though for electrons only narrowly without the gaps of over 5 eV, but those between two metals on one substrate didn't: they were 0.44 eV off against 0.38, though 70% of those measured at 0.2 eV or more had the right sign. The works were compared with those of 62 pairs, mostly from liquid drops on ceramics or glass and then raised by 28% (the median by which the solid metals' calculated surface energies exceed their liquids' measured surface tensions), and were 0.76 J/m² too high on average, most of all on nitrides, SiC and diamond, and their differences were worse than predicting none (1.04 against 0.54 J/m²). The dipole is unchecked. Where two metals' barriers were calculated to differ by 0.65 eV or more, the measured difference was typically a third of that, so a ranking of metals is the calculation's, and may not hold in real contacts. The 25 electron barriers that were calculated at 0.6 eV or less, with 1.5 eV or more for holes, were 0.5 eV too low on average. About a fifth of the library was added after this comparison: most of its magnets, ordered alloys and semimetals, every crystal of over 24 atoms, and those with Pr, Nd or a noble gas. Eleven electron barriers with those metals, seven of them Cr's, were then 0.77 eV off, or 0.43 without Cr on BN, which was 2.2 eV too low. Three more were stopped unfinished.", "properties": {"electron barrier": {"bar": "missed, with an error in a change of substrate of 0.63 eV, against a bar of 0.40 and 1.31 for predicting no change", "least_change_taken_as_resolved": "0.65 eV"}, "hole barrier": {"bar": "missed, with an error in a change of substrate of 0.80 eV, against a bar of 0.40 and 1.71 for predicting no change", "least_change_taken_as_resolved": "0.8 eV"}}, "failed": {"a barrier's change between two metals on one substrate": "an error of 0.44 eV, against a bar of 0.40 and 0.38 for predicting no change", "work of separation": "an error in a change of 1.04 J/m², against a bar of 0.45 and 0.54 for predicting no change"}}, "known_limit": "Against measurements of liquid metals on crystals with a gap, this method's works of separation did worse than predicting no change. They are those of ideal, clean faces, and can be many times the measured ones, above all on diamond, SiC and nitrides. Our DFT code often warns that a k-mesh, which is shifted off Γ, lacks the crystal's symmetry. For 107 bulk crystals with that warning, the HSE06 gaps were within 0.1 eV of VASP's. Its effect on the slabs is untested.", "warnings": ["Nothing tests how far the two crystals would react in time, or whether this interface could be grown. Other faces, endings or oxygen contents can give very different values."], "substrate": {"formula": "BN", "space_group": "F-43m", "lattice_lengths_A": [3.611, 3.611, 3.611], "face": "(110)", "cells_in_the_ending": 1, "outer_planes_before_relaxing": "BN, BN at 1.3 Å, BN at 2.6 Å", "on_the_relaxed_bare_face": "each element's outermost atom lies at a depth of 0.0 Å for N and 0.2 Å for B", "hse06_gap_eV": 5.79, "r2scan_rvv10_gap_without_spin_orbit_coupling_eV": 4.96, "spin_orbit_coupling_included": false, "bare_ionisation_energy_eV": 7.96, "bare_electron_affinity_eV": 2.17}, "film": {"formula": "TaS2", "space_group": "P6_3/mmc", "lattice_lengths_A": [3.322, 3.322, 12.152], "face": "(0001)", "cells_in_the_ending": 1, "outer_planes_before_relaxing": "S, Ta at 1.6 Å", "on_the_relaxed_bare_face": "each element's outermost atom lies at a depth of 0.0 Å for S and 1.6 Å for Ta", "note": "The lattice lengths are the unstrained crystal's, and the bare levels the strained film's.", "bare_work_function_eV": 6.06}, "fit": "8 cells of TaS₂(0001) on 8 of BN(110), with [1-540] along [3-3-2], in 73.7 Å² and 224 atoms; the film is strained by +0.9% and −4.4% in the plane and +1.4% along its normal", "values": {"electron_barrier_eV": 3.76, "hole_barrier_eV": 2.04, "work_of_separation_J_per_m2": 0.34, "shortest_distance_across_A": 3.15, "interface_dipole_eV": 0.14}, "standard_errors": {}, "definitions": {"electron_barrier_eV": "The substrate's conduction edge less the Fermi level.", "hole_barrier_eV": "The Fermi level less the substrate's valence edge.", "work_of_separation_J_per_m2": "The energy to part the interface into two relaxed slabs, with the film still strained.", "shortest_distance_across_A": "The shortest distance between an atom of the substrate and one of the film.", "interface_dipole_eV": "How far joining raises the film's levels against the substrate's, from where a common vacuum level puts them."}, "search": ["the learned potential PET-MAD, with D3's dispersion, relaxed 32 placings, and has a work of separation of 0.39 J/m² for this one", "BN ends, before relaxing and in one cell of its face, in BN, BN at 1.3 Å, BN at 2.6 Å", "TaS₂ ends, before relaxing and in one cell of its face, in S, Ta at 1.6 Å"], "other_endings": [], "bonding": "shortest distance across 3.15 Å (S–N, the film's atom first); contacts within 1.17 times their covalent radii and 0.7 Å of both atoms' shortest: none", "structure": {"cell_A": [[-7.659, -3.611, 0.0], [5.106, -7.221, 0.0], [0.0, 0.0, 38.4]], "symbols": "B N B N B N B N B N B N B N B N B N B N B N B N B N B N B N B N B N B N B N B N B N B N B N B N B N B N B N B N B N B N B N B N B N B N B N B N B N B N B N B N B N B N B N B N B N B N B N B N B N B N B N B N B N B N B N B N B N B N B N B N B N B N B N B N B N B N B N B N B N B N B N B N B N B N B N B N B N B N B N B N B N B N B N B N B N B N B N B N S Ta S S Ta S S Ta S S Ta S S Ta S S Ta S S Ta S S Ta S S Ta S S Ta S S Ta S S Ta S S Ta S S Ta S S Ta S S Ta S", "substrate_atoms": 176, "positions_from_the_learned_potential_A": [[-0.0, -7.41, 6.92], [1.28, -8.07, 6.7], [-3.83, -1.81, 7.93], [-5.11, -2.69, 7.94], [-5.11, -3.61, 9.27], [1.28, -8.13, 9.25], [-3.83, -1.81, 10.52], [-5.11, -2.71, 10.52], [0.0, -7.22, 11.8], [1.28, -8.12, 11.8], [-3.83, -1.81, 13.07], [-5.11, -2.71, 13.07], [-5.11, -3.61, 14.35], [1.28, -8.12, 14.35], [-3.83, -1.81, 15.63], [-5.11, -2.71, 15.63], [-5.1, -3.62, 16.88], [1.27, -8.13, 16.89], [-3.83, -1.81, 18.21], [-5.1, -2.69, 18.21], [-5.1, -3.8, 19.24], [1.27, -8.07, 19.44], [-2.55, -3.8, 6.92], [-1.28, -4.46, 6.7], [-1.28, -5.42, 7.93], [-2.55, -6.3, 7.94], [-2.55, -7.22, 9.27], [-1.28, -4.51, 9.25], [-1.28, -5.42, 10.52], [-2.55, -6.32, 10.52], [-2.55, -3.61, 11.8], [-1.28, -4.51, 11.8], [-1.28, -5.42, 13.07], [-2.55, -6.32, 13.07], [-2.55, -7.22, 14.35], [-1.28, -4.51, 14.35], [-1.28, -5.42, 15.63], [-2.55, -6.32, 15.63], [-2.55, -7.22, 16.87], [-1.28, -4.51, 16.89], [-1.27, -5.42, 18.21], [-2.55, -6.3, 18.2], [-2.56, -7.41, 19.22], [-1.27, -4.46, 19.43], [2.55, -7.41, 6.92], [-1.28, -0.85, 6.7], [-1.28, -1.81, 7.93], [-2.55, -2.69, 7.94], [-2.55, -3.61, 9.27], [-1.28, -0.9, 9.25], [-1.28, -1.81, 10.52], [-2.55, -2.71, 10.52], [2.55, -7.22, 11.8], [-1.28, -0.9, 11.8], [-1.28, -1.81, 13.07], [-2.55, -2.71, 13.07], [-2.55, -3.61, 14.35], [-1.28, -0.9, 14.35], [-1.28, -1.81, 15.63], [-2.55, -2.71, 15.63], [-2.55, -3.62, 16.88], [-1.28, -0.91, 16.9], [-1.27, -1.81, 18.21], [-2.55, -2.69, 18.2], [-2.55, -3.8, 19.23], [-1.28, -0.85, 19.44], [-0.0, -3.8, 6.92], [1.28, -4.46, 6.7], [1.28, -5.42, 7.93], [-0.0, -6.3, 7.94], [0.0, -7.22, 9.27], [1.28, -4.51, 9.25], [1.28, -5.42, 10.52], [0.0, -6.32, 10.52], [0.0, -3.61, 11.8], [1.28, -4.51, 11.8], [1.28, -5.42, 13.07], [0.0, -6.32, 13.07], [0.0, -7.22, 14.35], [1.28, -4.51, 14.35], [1.28, -5.42, 15.63], [0.0, -6.32, 15.63], [0.0, -7.22, 16.88], [1.27, -4.52, 16.89], [1.27, -5.43, 18.21], [0.0, -6.3, 18.2], [-0.01, -7.41, 19.23], [1.27, -4.46, 19.43], [-0.0, -0.19, 6.92], [-6.38, -4.46, 6.7], [1.28, -1.81, 7.93], [-0.0, -2.69, 7.94], [0.0, -3.61, 9.27], [-6.38, -4.51, 9.25], [-6.38, -5.42, 10.52], [0.0, -2.71, 10.52], [0.0, -0.0, 11.8], [-6.38, -4.51, 11.8], [-6.38, -5.42, 13.07], [0.0, -2.71, 13.07], [0.0, -3.61, 14.35], [-6.38, -4.51, 14.35], [1.28, -1.81, 15.63], [0.0, -2.71, 15.63], [-0.0, -3.61, 16.88], [-6.38, -4.52, 16.89], [-6.37, -5.42, 18.21], [0.0, -2.69, 18.21], [-0.0, -3.8, 19.22], [-6.38, -4.45, 19.44], [-2.55, -7.41, 6.92], [-1.28, -8.07, 6.7], [-1.28, -9.03, 7.93], [-2.55, -9.91, 7.94], [0.0, -0.0, 9.27], [-1.28, -8.13, 9.25], [-1.28, -9.03, 10.52], [-2.55, -9.93, 10.52], [-2.55, -7.22, 11.8], [-1.28, -8.12, 11.8], [-1.28, -9.03, 13.07], [-2.55, -9.93, 13.07], [5.11, -7.22, 14.35], [-1.28, -8.12, 14.35], [-1.28, -9.03, 15.63], [-2.55, -9.93, 15.63], [5.1, -7.22, 16.89], [-1.28, -8.13, 16.9], [-1.28, -9.03, 18.21], [-2.56, -9.91, 18.21], [-0.0, -0.18, 19.23], [-1.28, -8.07, 19.44], [2.55, -3.8, 6.92], [-3.83, -8.07, 6.7], [3.83, -5.42, 7.93], [2.55, -6.3, 7.94], [2.55, -7.22, 9.27], [-3.83, -8.13, 9.25], [3.83, -5.42, 10.52], [2.55, -6.32, 10.52], [2.55, -3.61, 11.8], [-3.83, -8.12, 11.8], [3.83, -5.42, 13.07], [2.55, -6.32, 13.07], [2.55, -7.22, 14.35], [-3.83, -8.12, 14.35], [3.83, -5.42, 15.63], [2.55, -6.32, 15.63], [2.55, -7.23, 16.88], [-3.83, -8.12, 16.89], [3.83, -5.42, 18.21], [2.55, -6.3, 18.21], [2.55, -7.42, 19.23], [-3.83, -8.06, 19.44], [-5.11, -3.8, 6.92], [-3.83, -4.46, 6.7], [-3.83, -5.42, 7.93], [-5.11, -6.3, 7.94], [2.55, -3.61, 9.27], [-3.83, -4.51, 9.25], [-3.83, -5.42, 10.52], [-5.11, -6.32, 10.52], [-5.11, -3.61, 11.8], [-3.83, -4.51, 11.8], [-3.83, -5.42, 13.07], [-5.11, -6.32, 13.07], [-5.11, -7.22, 14.35], [-3.83, -4.51, 14.35], [-3.83, -5.42, 15.63], [-5.11, -6.32, 15.63], [2.56, -3.62, 16.87], [-3.82, -4.51, 16.9], [-3.83, -5.42, 18.21], [-5.11, -6.29, 18.2], [2.55, -3.8, 19.22], [-3.82, -4.46, 19.43], [-2.61, -7.13, 31.7], [-2.2, -5.31, 30.12], [-2.61, -7.13, 28.55], [-3.95, -5.84, 25.56], [-2.13, -5.41, 23.98], [-3.95, -5.87, 22.41], [-1.65, -10.29, 31.7], [-1.24, -8.47, 30.12], [-1.65, -10.29, 28.55], [-2.98, -9.01, 25.58], [-1.17, -8.57, 23.98], [-2.99, -9.02, 22.43], [-5.8, -6.23, 31.7], [-5.39, -4.41, 30.12], [-5.8, -6.23, 28.55], [0.53, -1.33, 25.58], [-5.32, -4.51, 23.98], [0.5, -1.35, 22.45], [2.82, -5.78, 31.7], [-4.43, -7.57, 30.12], [2.81, -5.78, 28.55], [1.48, -4.49, 25.59], [-4.35, -7.68, 24.01], [1.48, -4.49, 22.47], [-1.33, -1.72, 31.7], [4.19, -7.12, 30.12], [-1.33, -1.72, 28.55], [2.43, -7.66, 25.58], [4.26, -7.22, 24.02], [2.44, -7.64, 22.43], [-0.37, -4.88, 31.7], [0.04, -3.05, 30.12], [-0.38, -4.88, 28.55], [-1.73, -3.59, 25.57], [0.1, -3.16, 24.02], [-1.72, -3.57, 22.43], [0.58, -8.03, 31.7], [0.99, -6.21, 30.12], [0.58, -8.04, 28.55], [-0.77, -6.75, 25.56], [1.06, -6.32, 24.02], [-0.75, -6.74, 22.41], [-3.57, -3.97, 31.7], [-3.15, -2.15, 30.12], [-3.57, -3.97, 28.55], [-4.91, -2.69, 25.55], [-3.1, -2.25, 23.99], [-4.91, -2.7, 22.39]], "relaxed_positions_A": [[-0.0, -7.41, 6.92], [1.28, -8.07, 6.7], [-3.83, -1.81, 7.93], [-5.11, -2.69, 7.94], [-5.11, -3.61, 9.27], [1.28, -8.13, 9.25], [-3.83, -1.81, 10.52], [-5.11, -2.71, 10.52], [0.0, -7.22, 11.8], [1.28, -8.12, 11.8], [-3.83, -1.81, 13.07], [-5.11, -2.71, 13.07], [-5.11, -3.61, 14.35], [1.28, -8.12, 14.35], [-3.83, -1.81, 15.63], [-5.11, -2.71, 15.63], [-5.11, -3.62, 16.89], [1.27, -8.13, 16.9], [-3.84, -1.81, 18.24], [-5.12, -2.69, 18.2], [-5.11, -3.78, 19.25], [1.27, -8.07, 19.45], [-2.55, -3.8, 6.92], [-1.28, -4.46, 6.7], [-1.28, -5.42, 7.93], [-2.55, -6.3, 7.94], [-2.55, -7.22, 9.27], [-1.28, -4.51, 9.25], [-1.28, -5.42, 10.52], [-2.55, -6.32, 10.52], [-2.55, -3.61, 11.8], [-1.28, -4.51, 11.8], [-1.28, -5.42, 13.07], [-2.55, -6.32, 13.07], [-2.55, -7.22, 14.35], [-1.28, -4.51, 14.35], [-1.28, -5.42, 15.63], [-2.55, -6.32, 15.63], [-2.56, -7.23, 16.88], [-1.28, -4.51, 16.9], [-1.29, -5.43, 18.23], [-2.56, -6.31, 18.2], [-2.56, -7.4, 19.24], [-1.28, -4.46, 19.44], [2.55, -7.41, 6.92], [-1.28, -0.85, 6.7], [-1.28, -1.81, 7.93], [-2.55, -2.69, 7.94], [-2.55, -3.61, 9.27], [-1.28, -0.9, 9.25], [-1.28, -1.81, 10.52], [-2.55, -2.71, 10.52], [2.55, -7.22, 11.8], [-1.28, -0.9, 11.8], [-1.28, -1.81, 13.07], [-2.55, -2.71, 13.07], [-2.55, -3.61, 14.35], [-1.28, -0.9, 14.35], [-1.28, -1.81, 15.63], [-2.55, -2.71, 15.63], [-2.55, -3.61, 16.89], [-1.28, -0.91, 16.89], [-1.28, -1.81, 18.23], [-2.56, -2.69, 18.21], [-2.56, -3.79, 19.24], [-1.28, -0.85, 19.46], [-0.0, -3.8, 6.92], [1.28, -4.46, 6.7], [1.28, -5.42, 7.93], [-0.0, -6.3, 7.94], [0.0, -7.22, 9.27], [1.28, -4.51, 9.25], [1.28, -5.42, 10.52], [0.0, -6.32, 10.52], [0.0, -3.61, 11.8], [1.28, -4.51, 11.8], [1.28, -5.42, 13.07], [0.0, -6.32, 13.07], [0.0, -7.22, 14.35], [1.28, -4.51, 14.35], [1.28, -5.42, 15.63], [0.0, -6.32, 15.63], [-0.0, -7.23, 16.88], [1.27, -4.51, 16.9], [1.27, -5.43, 18.23], [-0.01, -6.31, 18.21], [-0.01, -7.4, 19.25], [1.27, -4.45, 19.44], [-0.0, -0.19, 6.92], [-6.38, -4.46, 6.7], [1.28, -1.81, 7.93], [-0.0, -2.69, 7.94], [0.0, -3.61, 9.27], [-6.38, -4.51, 9.25], [-6.38, -5.42, 10.52], [0.0, -2.71, 10.52], [0.0, 0.0, 11.8], [-6.38, -4.51, 11.8], [-6.38, -5.42, 13.07], [0.0, -2.71, 13.07], [0.0, -3.61, 14.35], [-6.38, -4.51, 14.35], [1.28, -1.81, 15.63], [0.0, -2.71, 15.63], [-0.0, -3.61, 16.88], [-6.38, -4.52, 16.9], [-6.39, -5.42, 18.23], [-0.01, -2.69, 18.2], [-0.01, -3.79, 19.23], [-6.39, -4.46, 19.45], [-2.55, -7.41, 6.92], [-1.28, -8.07, 6.7], [-1.28, -9.03, 7.93], [-2.55, -9.91, 7.94], [0.0, -0.0, 9.27], [-1.28, -8.13, 9.25], [-1.28, -9.03, 10.52], [-2.55, -9.93, 10.52], [-2.55, -7.22, 11.8], [-1.28, -8.12, 11.8], [-1.28, -9.03, 13.07], [-2.55, -9.93, 13.07], [5.11, -7.22, 14.35], [-1.28, -8.12, 14.35], [-1.28, -9.03, 15.63], [-2.55, -9.93, 15.63], [5.1, -7.23, 16.89], [-1.28, -8.13, 16.9], [-1.28, -9.03, 18.24], [-2.56, -9.91, 18.21], [-0.0, -0.18, 19.25], [-1.29, -8.07, 19.45], [2.55, -3.8, 6.92], [-3.83, -8.07, 6.7], [3.83, -5.42, 7.93], [2.55, -6.3, 7.94], [2.55, -7.22, 9.27], [-3.83, -8.13, 9.25], [3.83, -5.42, 10.52], [2.55, -6.32, 10.52], [2.55, -3.61, 11.8], [-3.83, -8.12, 11.8], [3.83, -5.42, 13.07], [2.55, -6.32, 13.07], [2.55, -7.22, 14.35], [-3.83, -8.12, 14.35], [3.83, -5.42, 15.63], [2.55, -6.32, 15.63], [2.55, -7.23, 16.88], [-3.84, -8.13, 16.9], [3.82, -5.43, 18.24], [2.55, -6.31, 18.2], [2.55, -7.4, 19.25], [-3.84, -8.07, 19.45], [-5.11, -3.8, 6.92], [-3.83, -4.46, 6.7], [-3.83, -5.42, 7.93], [-5.11, -6.3, 7.94], [2.55, -3.61, 9.27], [-3.83, -4.51, 9.25], [-3.83, -5.42, 10.52], [-5.11, -6.32, 10.52], [-5.11, -3.61, 11.8], [-3.83, -4.51, 11.8], [-3.83, -5.42, 13.07], [-5.11, -6.32, 13.07], [-5.11, -7.22, 14.35], [-3.83, -4.51, 14.35], [-3.83, -5.42, 15.63], [-5.11, -6.32, 15.63], [2.55, -3.61, 16.89], [-3.83, -4.51, 16.9], [-3.83, -5.42, 18.23], [-5.11, -6.3, 18.2], [2.55, -3.79, 19.24], [-3.84, -4.45, 19.45], [-2.64, -7.07, 31.81], [-2.23, -5.25, 30.23], [-2.64, -7.07, 28.66], [-3.93, -5.79, 25.66], [-2.04, -5.41, 24.1], [-3.93, -5.81, 22.53], [-1.68, -10.23, 31.81], [-1.27, -8.41, 30.23], [-1.68, -10.23, 28.66], [-2.94, -8.97, 25.71], [-1.13, -8.49, 24.1], [-2.95, -8.99, 22.52], [-5.83, -6.17, 31.81], [-5.42, -4.35, 30.23], [-5.83, -6.17, 28.66], [0.54, -1.33, 25.65], [-5.25, -4.46, 24.09], [0.51, -1.33, 22.6], [2.79, -5.72, 31.81], [-4.46, -7.51, 30.23], [2.79, -5.72, 28.66], [1.55, -4.46, 25.69], [-4.26, -7.64, 24.12], [1.55, -4.45, 22.57], [-1.36, -1.66, 31.81], [4.16, -7.05, 30.23], [-1.36, -1.66, 28.66], [2.45, -7.6, 25.67], [4.28, -7.14, 24.13], [2.46, -7.58, 22.56], [-0.4, -4.81, 31.81], [0.01, -2.99, 30.23], [-0.41, -4.82, 28.66], [-1.75, -3.52, 25.66], [0.11, -3.22, 24.13], [-1.74, -3.51, 22.55], [0.55, -7.97, 31.81], [0.97, -6.15, 30.23], [0.55, -7.98, 28.66], [-0.75, -6.7, 25.73], [0.98, -6.28, 24.12], [-0.73, -6.69, 22.46], [-3.59, -3.91, 31.81], [-3.18, -2.09, 30.23], [-3.6, -3.91, 28.66], [-4.93, -2.64, 25.68], [-3.14, -2.17, 24.1], [-4.93, -2.64, 22.49]], "largest_force_eV_per_A": 0.221}, "run_times": ["structure search with the learned potential PET-MAD and D3 (224 atoms): 806 s on 16 vCPUs (AMD EPYC).", "r²SCAN+rVV10 potentials and edges of a bulk crystal in our DFT code (2 atoms): 5 s on 16 vCPUs (AMD EPYC).", "HSE06 band edges of a bulk crystal in our DFT code (2 atoms): 6 s on 16 vCPUs (AMD EPYC).", "r²SCAN+rVV10 relaxation of a slab in our DFT code, 4 runs (48 to 224 atoms): 56 to 1,837 s each on 16 vCPUs (AMD EPYC, Intel Xeon).", "r²SCAN+rVV10 single point of a slab in our DFT code, 3 runs (48 to 224 atoms): 23 to 252 s each on 16 vCPUs (AMD EPYC, Intel Xeon)."]}